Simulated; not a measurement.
{"reaction": "RhCl3 + CH4 → RhH(CH3)Cl3", "what": "Oxidative addition in the gas: the metal inserts into the C–H bond of CH4.", "about": "One reaction of two uncharged molecules in the gas. The first is a precursor for atomic layer or chemical vapour deposition, a fragment of one or the product of its earlier exchanges, and the other a co-reactant, etchant, by-product or radical that it may meet. Such reactions run where doses overlap, and are only analogues of those on a surface. The reaction was listed by rule, so the same pair may react faster in another way, and its molecules may never have been made. Each is taken as a monomer, though some, such as BH3 and many of Al's, dimerise. Formulas show which atoms are joined, and no multiple bonds.", "method": {"program": "PySCF 2.15.1, in Gaussian basis sets with density fitting. Elements beyond Kr have scalar-relativistic core potentials, and lighter ones no relativity.", "search": "The learned potential OrbMol-v2 searched each molecule's shapes, conformers and spins. It sought the path from random guesses with the bonds half made, and by drawing the free molecules together, and followed each saddle down on both sides. Isomers of one complex are taken to interconvert freely.", "structures": "The lowest few forms of each molecule and the lowest path's saddles were relaxed in ωB97X-D3(BJ), in def2-TZVP with def2-SVP on C and H. So were that path's intermediates, and the reactants' complex and the deepest one where the potential binds them by over 34 kJ/mol, in one whole spin. That functional also gave the harmonic vibrations (by finite differences), the dipoles, the Mayer bond orders and the Hirshfeld charges, whose free atoms are spherical, spin-restricted Hartree–Fock ones.", "energies": "Single points on those structures in def2-TZVPD, with no counterpoise correction. ωB97M-V is the main method, and each molecule has the spin that is lowest in it. Open shells are unrestricted, and so is a singlet saddle, pair's complex or molecule with a partly filled d shell, where ωB97X-D3(BJ) finds that lower. Those states were tested for stability only in that functional, from which the others start. The d⁰ molecules of Cr, Ru and Os were tested too, unless a doubt says otherwise, but are taken as open shells only where all four functionals prefer that by 8 kJ/mol or more, since exact exchange favours it. Other singlet molecules are restricted and untested. r²SCAN has no exact exchange, and usually puts barriers too low. Spin–orbit coupling is left out, but for the levels of free O, OH and halogen atoms, which are from separate first-order PBE0 runs in our DFT code.", "CCSD(T)": "On restricted Hartree–Fock orbitals with a frozen core, in def2-TZVPP, plus MP2's change on going to def2-QZVPP. It isn't extrapolated to a complete basis. Transition metals' outer s and p shells, and the d shells of Ga to Br and In to I, are correlated in these valence bases with no counterpoise correction, which overbinds their saddles and complexes (by up to 26 kJ/mol, or 39%, in a few tests in MP2).", "thermal_terms": "Ideal gases at 1 bar, of rigid rotors with unscaled harmonic vibrations, each in one conformer. The entropy of modes under about 100 cm⁻¹ is damped by Grimme's formula. All the methods share these terms.", "rates": "Transition-state theory from the free reactants over each saddle, with Eckart's tunnelling. That is in series with their meeting, as hard spheres 5 Å across, and with the products' parting, by detailed balance with such a meeting (or for a single product, with its falling apart at kT/h). They're forward rates, in the limit of high pressure, with any complex in a steady state. An error of 10 kJ/mol changes one eightfold at 300 °C. The shared entropies' error can be tenfold too, and isn't in the spread."}, "known_errors": ["Against measurements on small molecules, ωB97M-V missed three of our five marks. Its reaction enthalpies are off by 7 kJ/mol on average (8%) in 27 cases with no transition metal, which passed, and by 20 (24%) in 14 with one, which missed. Its 16 rates of abstraction are off threefold on average, which passed. Its 12 other rates are off twentyfold, and their changes between like cases by 106%, which missed. The worst are its only two of transition metals: Ti(NMe2)4 with NH3 is ten million times too slow, for no known reason, and Fe(CO)4 with H2, which changes spin, 20,000 times too fast. Its 20 activation energies are off by 7 kJ/mol (42%), which missed. In that order CCSD(T), which lacks that Ti case, is off by 6%, 16%, elevenfold, eightfold and 21%. Four more cases have no calculated rate. Nearly all the rates are of silanes and germanes, and none is of Mo, W, Ru, Rh or Ir, nor of an exchange between centres, a silylation, an addition to an oxo or a transfer of O.", "In 47 random cases with a rate, most of them small, a separate search from other random starts gave one over ten times higher in 1 (2%), by 300,000 times, and over ten times lower in 2.", "DFT refines only the potential's lowest saddle for a stage, unless that fails. "], "caution": "Some of these results are doubtful; see the notes after them.", "molecules": {"RhCl3": {"spin": "singlet", "other_spins_over_it_kJ_mol": {"triplet": {"ωB97M-V": 8.6, "PW6B95-D3(BJ)": -3.1, "PBE0-D3(BJ)": -10.5, "r²SCAN-D4": -22.6}, "quintet": {"ωB97M-V": 30.4, "PW6B95-D3(BJ)": 22.2, "PBE0-D3(BJ)": 11.1, "r²SCAN-D4": -10.9}}, "charges_e": ["Rh +0.47"], "dipole_D": 2.44, "symmetry_number": 3}, "CH4": {"spin": "singlet", "reacting_bonds": ["C–H 1.10 Å, order 1.00"], "dipole_D": 0.0, "symmetry_number": 12}, "RhH(CH3)Cl3": {"spin": "triplet", "reacting_bonds": ["Rh–C 2.02 Å, order 0.98", "Rh–H 1.54 Å, order 0.84"], "charges_e": ["Rh +0.48"], "dipole_D": 2.41, "symmetry_number": 1}}, "the_parted_bond_in_the_product": "C–H 2.90 Å, order 0.00", "reaction_enthalpy_at_298_K_kJ_mol": {"ωB97M-V": 115.6, "PW6B95-D3(BJ)": 100.1, "PBE0-D3(BJ)": 79.5, "r²SCAN-D4": 40.0, "CCSD(T)": 85.5, "range": "75.6 kJ/mol, 90% of their mean size", "signs": "agree"}, "of_which_zero_point_kJ_mol": -0.7, "reaction_entropy_at_298_K_J_mol_K": -120.2, "ωB97M-V_reaction_free_energy_at_1_bar_kJ_mol": {"100 °C": 160.5, "200 °C": 172.4, "300 °C": 184.0, "400 °C": 195.3}, "paths": [{"whole_spin": "singlet", "tries": 240, "path": "None was found, which doesn't show that the reaction is slow."}, {"whole_spin": "triplet", "tries": 192, "path": "The lowest found. A lower one may exist.", "stages": [{"saddle_between": "the reactants' complex and the product, by descents in DFT", "imaginary_mode_cm-1": "38i", "enthalpy_over_the_free_reactants_at_298_K_kJ_mol": {"ωB97M-V": 125.7, "PW6B95-D3(BJ)": 108.9, "PBE0-D3(BJ)": 87.9, "r²SCAN-D4": 47.3, "CCSD(T)": 96.3, "range": "78.4 kJ/mol, 84% of their mean size", "signs": "agree"}, "of_which_zero_point_kJ_mol": -2.0, "entropy_at_298_K_J_mol_K": -123.2, "parting": ["C–H 2.37 Å, order 0.02"], "forming": ["Rh–C 2.02 Å, order 1.01", "Rh–H 1.53 Å, order 0.82"], "charge_on_the_first_reactants_atoms_e": -0.09, "spin_on_them": 1.98, "structure_Å": "Rh 0.00 0.00 0.00; Cl 1.77 0.79 -1.23; Cl 1.19 -1.89 0.36; Cl -1.79 1.11 -0.58; C -0.01 0.57 1.94; H -0.08 1.66 1.89; H -0.94 -1.09 0.52; H -0.83 0.11 2.49; H 0.97 0.23 2.30"}]}], "rates": {"whole_spin": "triplet", "caution": "The singlet path has no rate, and may lie lower, so the real rate may be far higher than the one given.", "°C": [100, 200, 300, 400], "log10_rate_constant_cm3_per_molecule_and_s": {"ωB97M-V": [-30.5, -26.5, -24.0, -22.1], "PW6B95-D3(BJ)": [-28.1, -24.7, -22.4, -20.8], "PBE0-D3(BJ)": [-25.2, -22.4, -20.5, -19.2], "r²SCAN-D4": [-19.5, -17.9, -16.8, -16.0], "CCSD(T)": [-26.3, -23.3, -21.3, -19.8], "range": [11.0, 8.6, 7.2, 6.1]}, "ωB97M-V_log10_chance_per_collision": [-21.2, -17.4, -14.8, -13.0], "ωB97M-V_limited_at_300_°C_by": "a saddle", "ωB97M-V_tunnelling_factor_at_the_highest_saddle": [1.0, 1.0, 1.0, 1.0]}, "doubts": ["A single product has to lose its energy in collisions, so at a reactor's low pressure the rate can be far lower, or the product may fall apart in another way.", "The singlet path has no rate, and may lie lower, so the real rate may be far higher than the one given.", "Some of these results are doubtful; see the notes after them."], "notes_on_the_results": {"caution": ["No singlet minimum was found for RhH(CH3)Cl3. In ωB97X-D3(BJ) every such start rearranged, the best to a form at least 152 kJ/mol lower, in which a new Cl–H bond has formed and a ligand has left the Rh. So the values below are for a high-lying triplet, and not for what the pair would really form."], "doubts": ["RhCl3 is lower as a triplet in PW6B95-D3(BJ) (3 kJ/mol) and PBE0-D3(BJ) (10 kJ/mol) and r²SCAN-D4 (23 kJ/mol), but every method's values are for the singlet.", "RhCl3 is lower as a quintet in r²SCAN-D4 (11 kJ/mol), but every method's values are for the singlet.", "In ωB97X-D3(BJ) RhH(CH3)Cl3 has a singlet form at least 152 kJ/mol lower, in which a new Cl–H bond has formed and a ligand has left the Rh, so it may not last.", "CCSD(T) is unsure for the triplet saddle, whose T1 diagnostic is 0.046.", "DFT didn't confirm the potential's lowest saddle for a stage of the triplet path, so the one given is from its next, which was up to 39 kJ/mol higher.", "The rate is the triplet path's, which the reactants in their lowest spins can reach only by a change of spin. That crossing wasn't calculated, and can make it far slower."]}, "run_times": ["search over shapes, conformers and spins, with the learned potential OrbMol-v2, 3 runs (4 to 9 atoms): 9 to 38 s each on 4 vCPUs (AMD EPYC, Intel Xeon).", "ωB97X-D3(BJ) relaxations and vibrations, and single points in four functionals, in PySCF (4 atoms): 2,170 s on 16 vCPUs (AMD EPYC).", "ωB97X-D3(BJ) relaxations and vibrations, and single points in four functionals, in PySCF (5 atoms): 15 s on 4 vCPUs (AMD EPYC).", "ωB97X-D3(BJ) relaxations and vibrations, and single points in four functionals, in PySCF (9 atoms): 1,051 s on 8 vCPUs (Intel Xeon).", "search for a reaction's path, with the learned potential OrbMol-v2, 4 runs (9 atoms): 186 to 451 s each on 16 vCPUs (AMD EPYC).", "ωB97X-D3(BJ) saddle search and vibrations, and single points in four functionals, in PySCF (9 atoms): 2,938 s on 8 vCPUs (AMD EPYC).", "CCSD(T) in a triple-zeta basis, and MP2 in that and a quadruple-zeta one, in PySCF, 2 runs (9 atoms): 5,339 to 6,057 s each on 16 vCPUs (AMD EPYC, Intel Xeon).", "CCSD(T) in a triple-zeta basis, and MP2 in that and a quadruple-zeta one, in PySCF (4 atoms): 411 s on 8 vCPUs (AMD EPYC).", "CCSD(T) in a triple-zeta basis, and MP2 in that and a quadruple-zeta one, in PySCF (5 atoms): 7 s on 4 vCPUs (AMD EPYC)."]}